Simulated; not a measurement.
{"subject": "Diffusion of O along the Σ5 (210)[001] symmetric tilt boundary of Au (fcc)", "series": ["Solutes and the host's own atoms diffusing along the Σ5 (210)[001] symmetric tilt boundary of Au (fcc), in which the moving element changes", "Diffusion of O along grain boundaries of Au (fcc), in which the boundary changes", "Diffusion of O along the Σ5 (210)[001] symmetric tilt boundary of metals, in which the host changes"], "method": "Plane-wave PAW r²SCAN, at a cutoff of 540 eV, with no spin–orbit coupling, zero-point energy, tunnelling or entropy. The periodic cell has 116 sites and one defect, 8.2 Å from its images. Its size is fixed, as are the atoms at its second boundary, 13.7 Å away. The perfect crystal's cell has 108 sites, and meshes that are about as dense. A learned potential proposed the defect's forms and the hops between them, some of several atoms at once, within about 4.5 Å of the boundary. An optimiser of ours then relaxed on r²SCAN's forces the forms that might be lowest, and the forms and saddles of the lowest routes, aiming at 0.03 eV/Å, on 5 k-points and with a Gaussian smearing of 0.25 eV. Those runs had no spin. Hops in which atoms pass from site to site in a ring round the cell were left out. Each relaxed hop was traced from end to end, in steps that move no atom by more than about 1 Å, so a short one may have no points but its ends and its top. No frequencies were calculated. Each energy is a single point on 26 k-points, with a search for lower electronic states, extrapolated from a smearing of 0.15 eV. There the program solves a few k-points and interpolates to the rest, and the search's trials take a coarser mesh. The other methods are such single points on r²SCAN's deciding structures, on 26 k-points, scaled to their own volume of Au: PBEsol (510 eV, lengths × 0.9893) and RPBE (510 eV, lengths × 1.0183). Lengths, charges and moments are r²SCAN's. A route is a chain of hops that carries O on without end, at least partly along the named direction, and its migration barrier is its highest point over that defect's lowest form. Each activation energy counts from the lowest state in its own cell, so where the boundary binds the mover it can have a higher one than the crystal and still carry more. An activation energy adds the cost of forming that defect from the lowest state of O in the same cell, with the host's atoms taken from or given to the perfect crystal. O was made to travel only as an interstitial.", "known_errors": "In random cases without a gap, a second search, twice as hard and on another potential, changed the easiest direction's value by 0.03 eV on average (2% of the mean value), and by over 0.1 eV in 4 of 32, and the other direction's by 0.02 eV on average (1% of the mean value), and by over 0.1 eV in 3 of 32. In tests, mostly of metals' grain boundaries, a new search in a cell of about twice the area changed the easiest direction's value by 0.15 eV on average (8% of the mean value), and by over 0.1 eV in 7 of 12, and the other direction's by 0.13 eV on average (6% of the mean value), and by over 0.1 eV in 3 of 11. One ordered boundary or interface at 0 K isn't a real one, which is more disordered and has many routes.", "lab_check": "This sort missed its lab check, of activation energies in metals. Differences between guests in one metal were off by 0.41 eV, or 148% of their measured size. Differences between metals' self-diffusion were off by 0.50 eV, or 54% of their measured size. Most guests' measurements are of the triple product, which includes segregation, and were compared with the route's top over the guest in the perfect crystal. The median of three of our higher-energy boundaries stood for a polycrystal. Each was taken in its easiest direction, though a real polycrystal needs the harder ones too.", "clean_boundary": {"method": "r²SCAN", "crystal": "fcc", "sigma": 5, "disorientation_deg": 36.87, "energy_J_m2": 0.393, "excess_volume_A": 0.35, "work_of_separation_J_m2": 1.65, "roomiest_hole_radius_A": 2.23, "roomiest_hole_radius_in_the_bulk_A": 2.06, "repeat_in_coincidence_cells": 4, "found_by": "A search of 22,169 trials on interatomic potentials, ranked by the learned PET-MAD, varied the grains' slide, the boundary's number of atoms and its repeat, at the crystal's composition. r²SCAN relaxed the lowest candidates, and this is the lowest of those that ended soundly, or the simplest that ties with it. Another form lies within 3% of its energy."}, "in_the_perfect_crystal": [{"defect": "O on a site", "searched": {"PET-MAD": {"starts": 5, "forms": 1}, "r²SCAN": {"forms": 1}}, "forms": [{"form": "A", "O": {"neighbours_A": {"Au": [2.16, 2.16, 2.17]}, "next_atom_beyond_those_A": 3.16, "Voronoi_volume_A3": 16.8, "from_the_nearest_Au_site_A": 1.29, "Bader_charge_e": -0.84}, "over_the_lowest_form_eV": {"r²SCAN": 0.0}}], "lowest_form_over_the_lowest_state_of_O_here_eV": {"r²SCAN": 0.04, "PBEsol": 0.0, "RPBE": 0.0}}, {"defect": "O as an interstitial", "searched": {"PET-MAD": {"starts": 23, "forms": 2, "paths": 8}, "r²SCAN": {"forms": 2, "paths": 6}}, "forms": [{"form": "A", "O": {"neighbours_A": {"Au": [2.14, 2.14, 2.14, 2.15]}, "next_atom_beyond_those_A": 3.41, "Voronoi_volume_A3": 13.9, "Bader_charge_e": -0.89}, "over_the_lowest_form_eV": {"r²SCAN": 0.0}}, {"form": "B", "O": {"neighbours_A": {"Au": [2.3, 2.3, 2.3, 2.31, 2.31, 2.31]}, "next_atom_beyond_those_A": 3.54, "Voronoi_volume_A3": 12.2, "Bader_charge_e": -0.92}, "over_the_lowest_form_eV": {"r²SCAN": 0.53}}], "lowest_form_over_the_lowest_state_of_O_here_eV": {"r²SCAN": 0.0, "PBEsol": 0.03, "RPBE": 0.05}, "main_hops": [{"hop": 1, "between_forms": ["A", "B"], "atoms_that_move_A": [["O", 1.79]], "O_at_the_top": {"neighbours_A": {"Au": [2.15, 2.16, 2.17]}, "next_atom_beyond_those_A": 2.54, "Voronoi_volume_A3": 12.6, "Bader_charge_e": -0.9}, "top_over_its_two_ends_eV": {"r²SCAN": [0.57, 0.04]}, "top_over_the_lowest_form_eV": {"r²SCAN": 0.57}}], "lowest_route_in_any_direction": {"hops_in_a_repeat": 2, "repeat_A": 2.91, "highest_hop": 1, "migration_barrier_eV": {"r²SCAN": 0.57, "PBEsol": 0.6, "RPBE": 0.51}}}], "at_the_boundary": [{"defect": "O on a site", "searched": {"PET-MAD": {"starts": 35, "forms": 19}, "r²SCAN": {"forms": 4}}, "forms": [{"form": "A", "O": {"height_A": 1.25, "neighbours_A": {"Au": [2.14, 2.18, 2.18]}, "next_atom_beyond_those_A": 2.89, "Voronoi_volume_A3": 16.8, "from_the_nearest_Au_site_A": 1.1, "Bader_charge_e": -0.84}, "over_the_lowest_form_eV": {"r²SCAN": 0.0}}, {"form": "B", "O": {"height_A": 1.11, "neighbours_A": {"Au": [2.15, 2.25, 2.32, 2.35]}, "next_atom_beyond_those_A": 2.96, "Voronoi_volume_A3": 15.7, "from_the_nearest_Au_site_A": 1.15, "Bader_charge_e": -0.85}, "host_atoms_well_off_their_sites": 2, "over_the_lowest_form_eV": {"r²SCAN": 0.02}}], "lowest_form_over_the_lowest_state_of_O_here_eV": {"r²SCAN": 0.12, "PBEsol": 0.05, "RPBE": 0.06}}, {"defect": "O as an interstitial", "searched": {"PET-MAD": {"starts": 132, "forms": 104, "paths": 1107}, "r²SCAN": {"forms": 34, "paths": 19, "further_tops_looked_at": 38}}, "forms": [{"form": "A", "O": {"height_A": 2.28, "neighbours_A": {"Au": [2.16, 2.19, 2.2, 2.23]}, "next_atom_beyond_those_A": 3.03, "Voronoi_volume_A3": 14.6, "Bader_charge_e": -0.87}, "over_the_lowest_form_eV": {"r²SCAN": 0.0}}, {"form": "B", "O": {"height_A": 2.28, "neighbours_A": {"Au": [2.15, 2.18, 2.2, 2.24]}, "next_atom_beyond_those_A": 3.04, "Voronoi_volume_A3": 14.6, "Bader_charge_e": -0.87}, "over_the_lowest_form_eV": {"r²SCAN": 0.02}}, {"form": "C", "O": {"height_A": 0.48, "neighbours_A": {"Au": [2.13, 2.14, 2.14]}, "next_atom_beyond_those_A": 2.77, "Voronoi_volume_A3": 15.0, "Bader_charge_e": -0.86}, "over_the_lowest_form_eV": {"r²SCAN": 0.05}}, {"form": "D", "O": {"height_A": 0.46, "neighbours_A": {"Au": [2.21, 2.24, 2.27, 2.33, 2.57]}, "next_atom_beyond_those_A": 3.14, "Voronoi_volume_A3": 14.3, "Bader_charge_e": -0.87}, "over_the_lowest_form_eV": {"r²SCAN": 0.05}}, {"form": "E", "O": {"height_A": 0.48, "neighbours_A": {"Au": [2.2, 2.23, 2.27, 2.35, 2.56]}, "next_atom_beyond_those_A": 3.14, "Voronoi_volume_A3": 14.3, "Bader_charge_e": -0.87}, "over_the_lowest_form_eV": {"r²SCAN": 0.05}}, {"form": "F", "O": {"height_A": 0.48, "neighbours_A": {"Au": [2.13, 2.14, 2.14]}, "next_atom_beyond_those_A": 2.78, "Voronoi_volume_A3": 15.0, "Bader_charge_e": -0.86}, "over_the_lowest_form_eV": {"r²SCAN": 0.06}}, {"form": "G", "O": {"height_A": 0.48, "neighbours_A": {"Au": [2.13, 2.14, 2.14]}, "next_atom_beyond_those_A": 2.78, "Voronoi_volume_A3": 15.0, "Bader_charge_e": -0.86}, "host_atoms_well_off_their_sites": 4, "over_the_lowest_form_eV": {"r²SCAN": 0.08}}, {"form": "H", "O": {"height_A": 1.56, "neighbours_A": {"Au": [2.16, 2.17, 2.25, 2.28]}, "next_atom_beyond_those_A": 3.16, "Voronoi_volume_A3": 14.8, "Bader_charge_e": -0.86}, "host_atoms_well_off_their_sites": 5, "over_the_lowest_form_eV": {"r²SCAN": 0.13}}, {"form": "I", "O": {"height_A": 1.65, "neighbours_A": {"Au": [2.15, 2.18, 2.18, 2.33]}, "next_atom_beyond_those_A": 3.07, "Voronoi_volume_A3": 14.8, "Bader_charge_e": -0.86}, "host_atoms_well_off_their_sites": 1, "over_the_lowest_form_eV": {"r²SCAN": 0.18}}, {"form": "J", "O": {"height_A": 1.63, "neighbours_A": {"Au": [2.16, 2.17, 2.18, 2.32]}, "next_atom_beyond_those_A": 3.08, "Voronoi_volume_A3": 14.9, "Bader_charge_e": -0.86}, "host_atoms_well_off_their_sites": 1, "over_the_lowest_form_eV": {"r²SCAN": 0.2}}, {"form": "K", "O": {"height_A": 0.44, "neighbours_A": {"Au": [2.13, 2.22, 2.23, 2.27]}, "next_atom_beyond_those_A": 3.24, "Voronoi_volume_A3": 15.2, "Bader_charge_e": -0.87}, "host_atoms_well_off_their_sites": 4, "over_the_lowest_form_eV": {"r²SCAN": 0.23}}, {"form": "L", "O": {"height_A": 0.44, "neighbours_A": {"Au": [2.12, 2.21, 2.23, 2.3]}, "next_atom_beyond_those_A": 3.21, "Voronoi_volume_A3": 15.3, "Bader_charge_e": -0.86}, "host_atoms_well_off_their_sites": 4, "over_the_lowest_form_eV": {"r²SCAN": 0.24}}, {"form": "M", "O": {"height_A": 0.74, "neighbours_A": {"Au": [2.19, 2.32, 2.32, 2.32]}, "next_atom_beyond_those_A": 2.69, "Voronoi_volume_A3": 13.8, "Bader_charge_e": -0.85}, "over_the_lowest_form_eV": {"r²SCAN": 0.25}}, {"form": "N", "O": {"height_A": 0.47, "neighbours_A": {"Au": [2.15, 2.16, 2.26, 2.32]}, "next_atom_beyond_those_A": 3.02, "Voronoi_volume_A3": 15.2, "Bader_charge_e": -0.86}, "host_atoms_well_off_their_sites": 5, "over_the_lowest_form_eV": {"r²SCAN": 0.32}}], "lowest_form_over_the_lowest_state_of_O_here_eV": {"r²SCAN": 0.0, "PBEsol": 0.0, "RPBE": 0.0}, "main_hops": [{"hop": 1, "between_forms": ["M", "E"], "atoms_that_move_A": [["O", 1.74]], "O_at_the_top": {"height_A": 0.59, "neighbours_A": {"Au": [2.14, 2.26, 2.27]}, "next_atom_beyond_those_A": 2.64, "Voronoi_volume_A3": 14.1, "Bader_charge_e": -0.85}, "top_over_its_two_ends_eV": {"r²SCAN": [0.02, 0.22]}, "top_over_the_lowest_form_eV": {"r²SCAN": 0.27}}, {"hop": 2, "between_forms": ["H", "G"], "atoms_that_move_A": [["O", 1.34]], "O_at_the_top": {"height_A": 1.17, "neighbours_A": {"Au": [2.18, 2.25, 2.26, 2.55, 2.56]}, "next_atom_beyond_those_A": 3.1, "Voronoi_volume_A3": 14.3, "Bader_charge_e": -0.86}, "top_over_its_two_ends_eV": {"r²SCAN": [0.14, 0.19]}, "top_over_the_lowest_form_eV": {"r²SCAN": 0.27}}, {"hop": 3, "between_forms": ["I", "C"], "atoms_that_move_A": [["O", 2.16], ["Au", 1.03], ["Au", 0.8]], "O_at_the_top": {"height_A": 0.52, "neighbours_A": {"Au": [2.14, 2.15, 2.17]}, "next_atom_beyond_those_A": 2.71, "Voronoi_volume_A3": 14.1, "Bader_charge_e": -0.87}, "top_over_its_two_ends_eV": {"r²SCAN": [0.09, 0.23]}, "top_over_the_lowest_form_eV": {"r²SCAN": 0.27}}, {"hop": 4, "between_forms": ["J", "F"], "atoms_that_move_A": [["O", 2.14], ["Au", 1.04]], "O_at_the_top": {"height_A": 0.59, "neighbours_A": {"Au": [2.16, 2.17, 2.2]}, "next_atom_beyond_those_A": 2.65, "Voronoi_volume_A3": 13.9, "Bader_charge_e": -0.87}, "top_over_its_two_ends_eV": {"r²SCAN": [0.08, 0.21]}, "top_over_the_lowest_form_eV": {"r²SCAN": 0.28}}, {"hop": 5, "between_forms": ["F", "C"], "atoms_that_move_A": [["O", 1.59]], "O_at_the_top": {"height_A": 0.52, "neighbours_A": {"Au": [2.13, 2.35, 2.37, 2.47, 2.49]}, "next_atom_beyond_those_A": 2.79, "Voronoi_volume_A3": 14.2, "Bader_charge_e": -0.85}, "top_over_its_two_ends_eV": {"r²SCAN": [0.21, 0.23]}, "top_over_the_lowest_form_eV": {"r²SCAN": 0.28}}, {"hop": 6, "between_forms": ["H", "L"], "atoms_that_move_A": [["O", 2.42], ["Au", 1.08]], "O_at_the_top": {"height_A": 0.66, "neighbours_A": {"Au": [2.09, 2.12, 2.16]}, "next_atom_beyond_those_A": 2.76, "Voronoi_volume_A3": 15.8, "Bader_charge_e": -0.86}, "top_over_its_two_ends_eV": {"r²SCAN": [0.16, 0.06]}, "top_over_the_lowest_form_eV": {"r²SCAN": 0.3}}, {"hop": 7, "between_forms": ["N", "K"], "atoms_that_move_A": [["O", 1.07]], "O_at_the_top": {"height_A": 0.11, "neighbours_A": {"Au": [2.13, 2.16, 2.24]}, "next_atom_beyond_those_A": 2.62, "Voronoi_volume_A3": 15.6, "Bader_charge_e": -0.86}, "top_over_its_two_ends_eV": {"r²SCAN": [0.04, 0.13]}, "top_over_the_lowest_form_eV": {"r²SCAN": 0.36}}, {"hop": 8, "between_forms": ["G", "N"], "atoms_that_move_A": [["O", 1.57]], "O_at_the_top": {"height_A": 0.61, "neighbours_A": {"Au": [2.13, 2.18, 2.39, 2.58, 2.59]}, "next_atom_beyond_those_A": 2.98, "Voronoi_volume_A3": 14.5, "Bader_charge_e": -0.85}, "top_over_its_two_ends_eV": {"r²SCAN": [0.31, 0.07]}, "top_over_the_lowest_form_eV": {"r²SCAN": 0.39}}], "lowest_route_along_[001]": {"hops_in_a_repeat": 12, "repeat_A": {"[001]": 8.25, "[1-20]": 0.0}, "highest_hop": 5, "migration_barrier_eV": {"r²SCAN": 0.28, "PBEsol": 0.25, "RPBE": 0.26}}, "lowest_route_along_[1-20]": {"hops_in_a_repeat": 10, "repeat_A": {"[001]": 0.0, "[1-20]": 9.22}, "highest_hop": 8, "migration_barrier_eV": {"r²SCAN": 0.39, "PBEsol": 0.32, "RPBE": 0.34}}}], "result": {"in the perfect crystal": {"carried_in_r²SCAN_by": "O as an interstitial", "activation_energy_eV": {"r²SCAN": 0.57, "PBEsol": 0.62, "RPBE": 0.56}}, "along [001]": {"carried_in_r²SCAN_by": "O as an interstitial", "activation_energy_eV": {"r²SCAN": 0.28, "PBEsol": 0.25, "RPBE": 0.26}}, "along [1-20]": {"carried_in_r²SCAN_by": "O as an interstitial", "activation_energy_eV": {"r²SCAN": 0.39, "PBEsol": 0.32, "RPBE": 0.34}}, "segregation_energy_eV_negative_if_bound": {"r²SCAN": -0.54, "PBEsol": -0.69, "RPBE": -0.45}, "easiest_top_over_the_lowest_state_in_the_perfect_crystal_eV": {"r²SCAN": -0.26, "PBEsol": -0.43, "RPBE": -0.18}, "easiest_direction_less_the_perfect_crystal_eV": {"r²SCAN": -0.29, "PBEsol": -0.37, "RPBE": -0.3}, "agreement": "The methods agree on the sign. In r²SCAN, PBEsol and RPBE the activation energy is lower along the boundary. They span 0.08 eV, or 22% of the largest.", "with_the_segregation_energy_counted": {"about": "That difference plus the segregation energy is the change in the activation energy of the flux of O, while it's dilute and in equilibrium with the perfect crystal. A strongly bound one soon fills its sites, and then gains less.", "easiest_direction_less_the_perfect_crystal_eV": {"r²SCAN": -0.83, "PBEsol": -1.06, "RPBE": -0.75}, "agreement": "The methods agree on the sign. In r²SCAN, PBEsol and RPBE that flux has a lower activation energy along the boundary. They span 0.31 eV, or 29% of the largest."}, "log10_rates": {"about": "The common logarithm of (kT/h) exp(−E/kT), per second, with that activation energy as E. The prefactor is assumed, and entropies and correlation are left out, so it may be off by a few powers of ten.", "at_100_C": {"easiest direction": {"r²SCAN": 9.1, "PBEsol": 9.5, "RPBE": 9.4, "spread": 0.4}, "perfect crystal": {"r²SCAN": 5.2, "PBEsol": 4.5, "RPBE": 5.3, "spread": 0.8}}, "at_400_C": {"easiest direction": {"r²SCAN": 11.1, "PBEsol": 11.3, "RPBE": 11.2, "spread": 0.2}, "perfect crystal": {"r²SCAN": 8.9, "PBEsol": 8.5, "RPBE": 9.0, "spread": 0.5}}}}, "structures": {"of": "O as an interstitial, at the boundary, relaxed in r²SCAN", "cell_A": [[8.249, 0.0, 0.0], [0.0, 9.2226, 0.0], [0.0, 0.0, 27.4484]], "boundary_at_z_A": 13.72, "symbols": "Au Au Au Au Au Au Au Au Au Au Au Au Au Au Au Au Au Au Au Au Au Au Au Au Au Au Au Au Au Au Au Au Au Au Au Au Au Au Au Au Au Au Au Au Au Au Au Au Au Au Au Au Au Au Au Au Au Au Au Au Au Au Au Au Au Au Au Au Au Au Au Au Au Au Au Au Au Au Au Au Au Au Au Au Au Au Au Au Au Au Au Au Au Au Au Au Au Au Au Au Au Au Au Au Au Au Au Au Au Au Au Au Au Au Au Au O", "lowest_form_A": [[4.62, 3.72, 0.49], [1.56, 3.72, 0.5], [7.22, 8.39, 0.56], [3.09, 1.33, 0.61], [7.22, 1.81, 1.34], [5.21, 6.38, 1.35], [0.98, 6.38, 1.35], [0.98, 1.77, 26.1], [5.21, 1.76, 26.1], [7.22, 6.43, 26.11], [3.09, 5.94, 26.84], [7.22, 3.78, 26.89], [1.56, 8.34, 26.95], [4.62, 8.33, 26.95], [5.07, 0.03, 2.18], [1.12, 0.03, 2.18], [7.22, 4.54, 2.2], [3.09, 4.75, 2.5], [5.13, 2.75, 3.11], [1.06, 2.76, 3.1], [3.1, 7.47, 3.12], [7.22, 7.36, 3.17], [3.09, 0.98, 3.99], [7.21, 0.9, 4.04], [5.21, 5.52, 4.14], [0.98, 5.53, 4.14], [1.04, 8.31, 4.96], [5.15, 8.31, 4.97], [7.22, 3.65, 5.01], [3.09, 3.65, 5.08], [5.14, 1.84, 5.88], [1.03, 1.83, 5.89], [3.09, 6.45, 5.9], [7.21, 6.46, 5.94], [3.08, 0.0, 6.81], [7.21, 0.0, 6.8], [1.03, 4.58, 6.88], [5.16, 4.6, 6.86], [1.02, 7.36, 7.72], [5.13, 7.39, 7.73], [7.25, 2.74, 7.77], [3.08, 2.74, 7.84], [5.14, 0.94, 8.63], [1.0, 0.91, 8.67], [3.07, 5.5, 8.68], [7.24, 5.54, 8.69], [7.21, 8.31, 9.54], [3.02, 8.24, 9.56], [1.01, 3.68, 9.67], [5.24, 3.7, 9.53], [0.95, 6.54, 10.55], [5.12, 6.4, 10.48], [7.14, 1.87, 10.59], [2.89, 1.64, 10.61], [5.1, 9.11, 11.23], [0.84, 0.04, 11.58], [7.11, 4.63, 11.52], [2.95, 4.9, 11.5], [7.11, 7.4, 12.34], [2.95, 7.57, 12.47], [0.9, 2.84, 12.41], [5.29, 3.26, 13.36], [0.93, 5.5, 13.25], [6.74, 0.83, 13.24], [3.71, 0.87, 13.36], [3.6, 5.52, 14.22], [6.66, 5.53, 14.28], [1.09, 0.87, 14.3], [5.15, 7.89, 14.43], [1.09, 7.45, 15.13], [3.0, 2.87, 15.1], [7.33, 2.83, 15.14], [3.18, 9.22, 16.01], [7.17, 9.19, 15.94], [1.05, 4.71, 16.0], [5.14, 4.46, 16.24], [3.16, 6.47, 16.89], [7.21, 6.48, 16.88], [5.18, 1.76, 16.91], [1.04, 1.87, 16.96], [5.19, 8.26, 17.77], [1.05, 8.32, 17.83], [3.05, 3.7, 17.92], [7.27, 3.71, 17.92], [7.23, 0.92, 18.74], [3.12, 0.92, 18.76], [1.04, 5.57, 18.8], [5.18, 5.56, 18.83], [3.11, 7.38, 19.65], [7.23, 7.38, 19.66], [5.16, 2.78, 19.69], [1.04, 2.77, 19.73], [5.17, 9.22, 20.57], [1.04, 9.22, 20.58], [7.23, 4.63, 20.65], [3.1, 4.63, 20.66], [7.22, 1.86, 21.5], [3.11, 1.85, 21.54], [1.04, 6.46, 21.57], [5.17, 6.46, 21.56], [3.1, 8.28, 22.37], [7.23, 8.28, 22.43], [5.16, 3.71, 22.48], [1.04, 3.71, 22.48], [0.98, 0.93, 23.3], [5.22, 0.92, 23.31], [7.22, 5.53, 23.41], [3.1, 5.6, 23.46], [7.22, 2.75, 24.27], [3.1, 2.86, 24.32], [1.06, 7.37, 24.34], [5.13, 7.37, 24.34], [3.1, 0.14, 24.95], [7.22, 9.16, 25.24], [1.12, 4.65, 25.27], [5.07, 4.65, 25.27], [4.23, 3.17, 11.45]], "top_of_the_easiest_route_A": [[4.62, 3.72, 0.49], [1.56, 3.72, 0.5], [7.22, 8.39, 0.56], [3.09, 1.33, 0.61], [7.22, 1.81, 1.34], [5.21, 6.38, 1.35], [0.98, 6.38, 1.35], [0.98, 1.77, 26.1], [5.21, 1.76, 26.1], [7.22, 6.43, 26.11], [3.09, 5.94, 26.84], [7.22, 3.78, 26.89], [1.56, 8.34, 26.95], [4.62, 8.33, 26.95], [5.07, 0.03, 2.18], [1.12, 0.03, 2.18], [7.22, 4.54, 2.21], [3.1, 4.75, 2.5], [5.14, 2.76, 3.11], [1.06, 2.75, 3.11], [3.1, 7.46, 3.13], [7.22, 7.36, 3.18], [3.1, 0.98, 3.98], [7.23, 0.9, 4.04], [5.22, 5.52, 4.15], [0.98, 5.52, 4.15], [1.05, 8.3, 4.96], [5.16, 8.3, 4.97], [7.23, 3.64, 5.03], [3.1, 3.65, 5.09], [5.17, 1.84, 5.87], [1.04, 1.83, 5.9], [3.11, 6.43, 5.91], [7.22, 6.44, 5.95], [3.1, -0.0, 6.78], [7.24, -0.0, 6.79], [1.04, 4.58, 6.88], [5.17, 4.57, 6.89], [1.06, 7.36, 7.72], [5.16, 7.36, 7.73], [7.24, 2.74, 7.81], [3.1, 2.73, 7.82], [5.18, 0.93, 8.57], [1.04, 0.93, 8.69], [3.11, 5.48, 8.7], [7.24, 5.48, 8.7], [7.27, 8.29, 9.51], [3.08, 8.29, 9.52], [1.05, 3.67, 9.65], [5.18, 3.57, 9.7], [1.05, 6.48, 10.45], [5.17, 6.36, 10.46], [7.23, 1.79, 10.63], [3.12, 1.8, 10.63], [5.18, 9.12, 11.17], [1.05, 0.0, 11.52], [7.12, 4.54, 11.5], [3.24, 4.54, 11.5], [7.28, 7.44, 12.29], [3.06, 7.45, 12.32], [1.05, 2.8, 12.34], [5.18, 3.24, 13.12], [1.05, 5.48, 13.04], [6.65, 0.8, 13.29], [3.71, 0.8, 13.29], [3.5, 5.36, 14.23], [6.84, 5.36, 14.23], [1.05, 0.85, 14.23], [5.17, 7.69, 15.18], [1.04, 7.41, 15.02], [3.08, 2.78, 15.1], [7.26, 2.78, 15.1], [3.08, 9.29, 16.0], [7.26, 9.29, 16.0], [1.04, 4.68, 15.86], [5.17, 4.51, 16.21], [3.09, 6.47, 16.86], [7.24, 6.48, 16.86], [5.17, 1.8, 16.93], [1.04, 1.9, 16.94], [5.16, 8.31, 17.84], [1.04, 8.3, 17.82], [3.05, 3.72, 17.87], [7.28, 3.72, 17.88], [7.23, 0.95, 18.77], [3.09, 0.95, 18.78], [1.04, 5.56, 18.76], [5.16, 5.57, 18.83], [3.09, 7.37, 19.65], [7.24, 7.38, 19.66], [5.16, 2.8, 19.69], [1.04, 2.79, 19.72], [5.16, 9.22, 20.56], [1.03, 9.22, 20.58], [7.23, 4.64, 20.64], [3.09, 4.64, 20.64], [7.22, 1.87, 21.51], [3.1, 1.86, 21.54], [1.03, 6.46, 21.56], [5.16, 6.47, 21.56], [3.09, 8.28, 22.37], [7.22, 8.28, 22.43], [5.15, 3.71, 22.47], [1.04, 3.71, 22.48], [0.98, 0.93, 23.3], [5.21, 0.92, 23.3], [7.22, 5.53, 23.4], [3.1, 5.6, 23.46], [7.22, 2.76, 24.27], [3.1, 2.87, 24.32], [1.06, 7.38, 24.34], [5.13, 7.38, 24.34], [3.09, 0.15, 24.95], [7.22, 9.16, 25.24], [1.12, 4.65, 25.27], [5.07, 4.65, 25.27], [5.18, 6.88, 13.2]]}, "run_times": ["search for forms and paths on the learned potential PET-MAD, 25 runs (108 to 117 atoms): 2 to 290 s each on 8 vCPUs (AMD EPYC, Intel Xeon).", "search for forms and paths on the learned potential PET-MAD (117 atoms): 4,101 s on 16 vCPUs (AMD EPYC).", "r²SCAN relaxations of forms, paths and saddles in the DFT code, 77 runs (109 to 117 atoms): 26 to 3,414 s each on 16 vCPUs (AMD EPYC, AMD EPYC 9755, Intel Xeon, Intel Xeon 6975P-C, Intel Xeon Platinum 8375C).", "r²SCAN single point, with a search for lower electronic states, in the DFT code, 28 runs (108 to 117 atoms): 43 to 68 s each on one H100.", "PBEsol stresses of the perfect crystal, for its lattice, in the DFT code (1 atoms): 5 s on 16 vCPUs (AMD EPYC).", "PBEsol single point, with a search for lower electronic states, in the DFT code, 11 runs (108 to 117 atoms): 25 to 43 s each on one H100.", "RPBE stresses of the perfect crystal, for its lattice, in the DFT code (1 atoms): 8 s on 16 vCPUs (AMD EPYC).", "RPBE single point, with a search for lower electronic states, in the DFT code, 11 runs (108 to 117 atoms): 16 to 31 s each on one H100.", "r²SCAN single point, with a search for lower electronic states, in the DFT code, 2 runs (108 to 116 atoms): 383 to 1,299 s each on 16 vCPUs (AMD EPYC 9755).", "PBEsol single point, with a search for lower electronic states, in the DFT code, 2 runs (108 to 116 atoms): 164 to 525 s each on 16 vCPUs (Intel Xeon 6975P-C).", "RPBE single point, with a search for lower electronic states, in the DFT code, 2 runs (108 to 116 atoms): 432 to 705 s each on 16 vCPUs (AMD EPYC 9755, Intel Xeon Platinum 8124M).", "r²SCAN relaxations of forms, paths and saddles in the DFT code (108 atoms): 363 s on 8 vCPUs (Intel Xeon)."]}